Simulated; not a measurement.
{"series": "Adsorption of CHF3 on H-ended Si", "what_changes": "the face", "about": "These values are gathered from the members' own records, and the series may have further members that aren't given here. A pair of members is compared in the methods that have both. The methods disagree on it if two put it in opposite orders, each by more than any stated margin, and it's otherwise too close to tell if one is within that margin. Signs are counted likewise. A percentage is null where the mean size is within the margin. Agreement between methods doesn't show that they're right.", "quantities": [{"quantity": "adsorption energy, in eV", "methods_and_checks": ["Plane-wave PAW DFT, with one adsorbate in a periodic slab's cell. A learned potential proposed the poses, r²SCAN+rVV10 relaxed the best, and the other functionals took its lowest structure, which they relaxed again on metals and left as it was elsewhere, so another form may be lower in them. Each value is for the lowest structure found in which the adsorbate stays whole, counted from the clean slab and the free adsorbate, and is negative for binding. A member that reacted in every start, or in effect in its lowest structure, is missing. Reactions weren't searched for and no barrier was calculated, so a member with no remark on a lower product may be only metastable too. Members can also differ in their cell, as each one's coverage shows, and unlike surfaces in their slab's thickness and in how fully they're ended."], "members": [{"member": "Si(100)-(2×1), with one H on each dimer atom", "note": "0.8 per nm²; no bond to the surface; its class is unchecked against measurements", "r²SCAN+rVV10": -0.2, "rev-vdW-DF2": -0.16, "RPBE-D3": -0.1, "HSE06-D3": -0.16, "ωB97M-V": -0.22}, {"member": "Si(110), with one H on each top Si atom", "note": "0.8 per nm²; no bond to the surface; its class is unchecked against measurements", "r²SCAN+rVV10": -0.16, "rev-vdW-DF2": -0.14, "RPBE-D3": -0.12, "HSE06-D3": -0.14, "ωB97M-V": -0.17}, {"member": "Si(111), with one H on each top Si atom", "note": "0.9 per nm²; no bond to the surface; its class is unchecked against measurements", "r²SCAN+rVV10": -0.14, "rev-vdW-DF2": -0.12, "RPBE-D3": -0.12, "HSE06-D3": -0.14, "ωB97M-V": -0.15}], "agreement": {"margin": 0.05, "all methods": {"on_each_member's_sign": {"agree": 3, "disagree": 0}, "on_each_pair's_order": {"agree": 0, "disagree": 0, "too_close_to_tell": 3}}, "rev-vdW-DF2 against r²SCAN+rVV10": {"on_each_member's_sign": {"agree": 3, "disagree": 0}, "on_each_pair's_order": {"agree": 0, "disagree": 0, "too_close_to_tell": 3}, "mean_difference": 0.0267, "mean_absolute_difference_as_percent_of_the_mean_size": 16.0, "mean_absolute_difference_in_changes_between_members_as_percent_of_their_mean_size": null}, "RPBE-D3 against r²SCAN+rVV10": {"on_each_member's_sign": {"agree": 3, "disagree": 0}, "on_each_pair's_order": {"agree": 0, "disagree": 0, "too_close_to_tell": 3}, "mean_difference": 0.0533, "mean_absolute_difference_as_percent_of_the_mean_size": 32.0, "mean_absolute_difference_in_changes_between_members_as_percent_of_their_mean_size": null}, "HSE06-D3 against r²SCAN+rVV10": {"on_each_member's_sign": {"agree": 3, "disagree": 0}, "on_each_pair's_order": {"agree": 0, "disagree": 0, "too_close_to_tell": 3}, "mean_difference": 0.02, "mean_absolute_difference_as_percent_of_the_mean_size": 12.0, "mean_absolute_difference_in_changes_between_members_as_percent_of_their_mean_size": null}, "ωB97M-V against r²SCAN+rVV10": {"on_each_member's_sign": {"agree": 3, "disagree": 0}, "on_each_pair's_order": {"agree": 1, "disagree": 0, "too_close_to_tell": 2}, "mean_difference": -0.0133, "mean_absolute_difference_as_percent_of_the_mean_size": 8.0, "mean_absolute_difference_in_changes_between_members_as_percent_of_their_mean_size": null}}}]}